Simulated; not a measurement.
{"series": "Selective deposition: MoCl₅ [molybdenum pentachloride] on a layer of each inhibitor on bare Cu(110)", "what_changes": "the inhibitor", "about": "These values are gathered from the members' own records, and the series may have further members that aren't given here. A pair of members is compared in the methods that have both. The methods disagree on it if two put it in opposite orders, each by more than any stated margin, and it's otherwise too close to tell if one is within that margin. Signs are counted likewise. A percentage is null where the mean size is within the margin. Agreement between methods doesn't show that they're right.", "quantities": [{"quantity": "the energy of the fastest reaction's top on the full layer, from the reactants, in eV", "methods_and_checks": ["Plane-wave PAW DFT on slabs in the DFT code. Learned potentials proposed the structures, r²SCAN+rVV10 converged them, and any other method is a single point on those. Energies have no zero-point terms. Each member has the fastest of its searched reactions, by transition-state theory at 250 °C and 10 Pa, so the sort can change along the series. A product can fall back until its by-product leaves, or until a further step uses it up, which is assumed to take a second. An H atom that splits off an arriving molecule on a metal is assumed not to return. The layer is one packing in a small periodic cell, on an ideal slab, and a missing molecule repeats in every cell. A real layer has a range of gaps, and boundaries and dirt, and can spread aside to make room. A co-reactant can also change it, as by hydrolysing a silane's remaining ligands. So these numbers don't say whether a real film grows. No barrier in a layer has been checked against a measurement. Forty cases on layers were searched again, from another seed and with twice the effort. In r²SCAN+rVV10, 76 bound states moved by 0.06 eV on average (5% of the binding), and three were lower by 0.2 to 0.9 eV. 126 reactions' tops moved by 0.15 eV (13% of their mean distance from the gas's level): 12 were lower by 0.2 to 1.3 eV, and 14 higher by 0.2 to 1.0. So the fastest rate at 250 °C moved over a hundredfold on 17 of 75 faces. Both searches share their potentials and their rules for sites, and can miss the same path. These are calculated steps on ideal slabs, and no forecast of whether or where a film grows, even where the methods agree. A rule that we built on such steps called 22 of 50 published cases of selective deposition rightly (44%), where always saying “no selectivity” gets 25."], "members": [{"member": "BuSH [butanethiol]", "note": "[C₄H₉S]* + MoCl₅ → Cl* + [C₄H₉S]MoCl₄, where the inhibitor's group is in square brackets. Its top is a constrained structure, and no saddle.", "r²SCAN+rVV10": 0.25, "rev-vdW-DF2": 1.01, "optB88-vdW": 0.76}, {"member": "SiMe₃(NMe₂) [(dimethylamino)trimethylsilane]", "note": "MoCl₅ → MoCl₄* + Cl*. Somewhere on its path inhibitors have moved across the face, with no barrier calculated for that.", "r²SCAN+rVV10": -3.45, "rev-vdW-DF2": -2.36, "optB88-vdW": -2.44}, {"member": "aniline", "note": "MoCl₅ → MoCl₅*, between the inhibitors. Its top is a constrained structure, and no saddle.", "r²SCAN+rVV10": -1.22, "rev-vdW-DF2": -0.73, "optB88-vdW": -1.05}], "agreement": {"margin": 0.1, "all methods": {"on_each_member's_sign": {"agree": 3, "disagree": 0}, "on_each_pair's_order": {"agree": 3, "disagree": 0}}, "rev-vdW-DF2 against r²SCAN+rVV10": {"on_each_member's_sign": {"agree": 3, "disagree": 0}, "on_each_pair's_order": {"agree": 3, "disagree": 0}, "mean_difference": 0.78, "mean_absolute_difference_as_percent_of_the_mean_size": 47.6, "mean_absolute_difference_in_changes_between_members_as_percent_of_their_mean_size": 16.2}, "optB88-vdW against r²SCAN+rVV10": {"on_each_member's_sign": {"agree": 3, "disagree": 0}, "on_each_pair's_order": {"agree": 3, "disagree": 0}, "mean_difference": 0.563, "mean_absolute_difference_as_percent_of_the_mean_size": 34.3, "mean_absolute_difference_in_changes_between_members_as_percent_of_their_mean_size": 22.7}}}, {"quantity": "the whole precursor's adsorption energy on the layer with one molecule missing, in eV", "methods_and_checks": ["Plane-wave PAW DFT on slabs in the DFT code. Learned potentials proposed the structures, r²SCAN+rVV10 converged them, and any other method is a single point on those. Energies have no zero-point terms. Each member has the fastest of its searched reactions, by transition-state theory at 250 °C and 10 Pa, so the sort can change along the series. A product can fall back until its by-product leaves, or until a further step uses it up, which is assumed to take a second. An H atom that splits off an arriving molecule on a metal is assumed not to return. The layer is one packing in a small periodic cell, on an ideal slab, and a missing molecule repeats in every cell. A real layer has a range of gaps, and boundaries and dirt, and can spread aside to make room. A co-reactant can also change it, as by hydrolysing a silane's remaining ligands. So these numbers don't say whether a real film grows. No barrier in a layer has been checked against a measurement. Forty cases on layers were searched again, from another seed and with twice the effort. In r²SCAN+rVV10, 76 bound states moved by 0.06 eV on average (5% of the binding), and three were lower by 0.2 to 0.9 eV. 126 reactions' tops moved by 0.15 eV (13% of their mean distance from the gas's level): 12 were lower by 0.2 to 1.3 eV, and 14 higher by 0.2 to 1.0. So the fastest rate at 250 °C moved over a hundredfold on 17 of 75 faces. Both searches share their potentials and their rules for sites, and can miss the same path. These are calculated steps on ideal slabs, and no forecast of whether or where a film grows, even where the methods agree. A rule that we built on such steps called 22 of 50 published cases of selective deposition rightly (44%), where always saying “no selectivity” gets 25."], "members": [{"member": "BuSH [butanethiol]", "note": "It binds more strongly beyond a barrier to its entry. It's held by a transfer of charge, with no bond, and so this depends on its coverage.", "r²SCAN+rVV10": -1.62, "rev-vdW-DF2": -1.21, "optB88-vdW": -1.42}, {"member": "SiMe₃(NMe₂) [(dimethylamino)trimethylsilane]", "r²SCAN+rVV10": -5.48, "rev-vdW-DF2": -4.03, "optB88-vdW": -4.1}, {"member": "aniline", "r²SCAN+rVV10": -3.88, "rev-vdW-DF2": -2.99, "optB88-vdW": -3.29}], "agreement": {"margin": 0.1, "all methods": {"on_each_member's_sign": {"agree": 3, "disagree": 0}, "on_each_pair's_order": {"agree": 3, "disagree": 0}}, "rev-vdW-DF2 against r²SCAN+rVV10": {"on_each_member's_sign": {"agree": 3, "disagree": 0}, "on_each_pair's_order": {"agree": 3, "disagree": 0}, "mean_difference": 0.917, "mean_absolute_difference_as_percent_of_the_mean_size": 25.0, "mean_absolute_difference_in_changes_between_members_as_percent_of_their_mean_size": 26.9}, "optB88-vdW against r²SCAN+rVV10": {"on_each_member's_sign": {"agree": 3, "disagree": 0}, "on_each_pair's_order": {"agree": 3, "disagree": 0}, "mean_difference": 0.723, "mean_absolute_difference_as_percent_of_the_mean_size": 19.8, "mean_absolute_difference_in_changes_between_members_as_percent_of_their_mean_size": 30.6}}}, {"quantity": "the energy of the fastest reaction's top on the layer with one molecule missing, from the reactants, in eV", "methods_and_checks": ["Plane-wave PAW DFT on slabs in the DFT code. Learned potentials proposed the structures, r²SCAN+rVV10 converged them, and any other method is a single point on those. Energies have no zero-point terms. Each member has the fastest of its searched reactions, by transition-state theory at 250 °C and 10 Pa, so the sort can change along the series. A product can fall back until its by-product leaves, or until a further step uses it up, which is assumed to take a second. An H atom that splits off an arriving molecule on a metal is assumed not to return. The layer is one packing in a small periodic cell, on an ideal slab, and a missing molecule repeats in every cell. A real layer has a range of gaps, and boundaries and dirt, and can spread aside to make room. A co-reactant can also change it, as by hydrolysing a silane's remaining ligands. So these numbers don't say whether a real film grows. No barrier in a layer has been checked against a measurement. Forty cases on layers were searched again, from another seed and with twice the effort. In r²SCAN+rVV10, 76 bound states moved by 0.06 eV on average (5% of the binding), and three were lower by 0.2 to 0.9 eV. 126 reactions' tops moved by 0.15 eV (13% of their mean distance from the gas's level): 12 were lower by 0.2 to 1.3 eV, and 14 higher by 0.2 to 1.0. So the fastest rate at 250 °C moved over a hundredfold on 17 of 75 faces. Both searches share their potentials and their rules for sites, and can miss the same path. These are calculated steps on ideal slabs, and no forecast of whether or where a film grows, even where the methods agree. A rule that we built on such steps called 22 of 50 published cases of selective deposition rightly (44%), where always saying “no selectivity” gets 25."], "members": [{"member": "BuSH [butanethiol]", "note": "MoCl₅ → MoCl₄* + Cl*. Its top is a constrained structure, and no saddle. Somewhere on its path inhibitors have moved across the face, with no barrier calculated for that.", "r²SCAN+rVV10": -1.46, "rev-vdW-DF2": -0.87, "optB88-vdW": -1.18}, {"member": "SiMe₃(NMe₂) [(dimethylamino)trimethylsilane]", "note": "No further reaction was searched, since in the learned potential the precursor reacts freely with the face itself. The products of scission of its Mo–Cl bond didn't keep their bonds as DFT relaxed them."}, {"member": "aniline", "note": "MoCl₅ → MoCl₄* + Cl*. Somewhere on its path inhibitors have moved across the face, with no barrier calculated for that. Somewhere on its path other bonds changed too, or an inhibitor was pushed up.", "r²SCAN+rVV10": -3.71, "rev-vdW-DF2": -2.75, "optB88-vdW": -2.99}], "agreement": {"margin": 0.1, "all methods": {"on_each_member's_sign": {"agree": 2, "disagree": 0}, "on_each_pair's_order": {"agree": 1, "disagree": 0}}, "rev-vdW-DF2 against r²SCAN+rVV10": {"on_each_member's_sign": {"agree": 2, "disagree": 0}, "on_each_pair's_order": {"agree": 1, "disagree": 0}, "mean_difference": 0.775, "mean_absolute_difference_as_percent_of_the_mean_size": 30.0, "mean_absolute_difference_in_changes_between_members_as_percent_of_their_mean_size": 16.4}, "optB88-vdW against r²SCAN+rVV10": {"on_each_member's_sign": {"agree": 2, "disagree": 0}, "on_each_pair's_order": {"agree": 1, "disagree": 0}, "mean_difference": 0.5, "mean_absolute_difference_as_percent_of_the_mean_size": 19.3, "mean_absolute_difference_in_changes_between_members_as_percent_of_their_mean_size": 19.6}}}, {"quantity": "the whole precursor's adsorption energy on the full layer, in eV", "methods_and_checks": ["Plane-wave PAW DFT on slabs in the DFT code. Learned potentials proposed the structures, r²SCAN+rVV10 converged them, and any other method is a single point on those. Energies have no zero-point terms. Each member has the fastest of its searched reactions, by transition-state theory at 250 °C and 10 Pa, so the sort can change along the series. A product can fall back until its by-product leaves, or until a further step uses it up, which is assumed to take a second. An H atom that splits off an arriving molecule on a metal is assumed not to return. The layer is one packing in a small periodic cell, on an ideal slab, and a missing molecule repeats in every cell. A real layer has a range of gaps, and boundaries and dirt, and can spread aside to make room. A co-reactant can also change it, as by hydrolysing a silane's remaining ligands. So these numbers don't say whether a real film grows. No barrier in a layer has been checked against a measurement. Forty cases on layers were searched again, from another seed and with twice the effort. In r²SCAN+rVV10, 76 bound states moved by 0.06 eV on average (5% of the binding), and three were lower by 0.2 to 0.9 eV. 126 reactions' tops moved by 0.15 eV (13% of their mean distance from the gas's level): 12 were lower by 0.2 to 1.3 eV, and 14 higher by 0.2 to 1.0. So the fastest rate at 250 °C moved over a hundredfold on 17 of 75 faces. Both searches share their potentials and their rules for sites, and can miss the same path. These are calculated steps on ideal slabs, and no forecast of whether or where a film grows, even where the methods agree. A rule that we built on such steps called 22 of 50 published cases of selective deposition rightly (44%), where always saying “no selectivity” gets 25."], "members": [{"member": "SiMe₃(NMe₂) [(dimethylamino)trimethylsilane]", "r²SCAN+rVV10": -3.89, "rev-vdW-DF2": -2.68, "optB88-vdW": -2.76}, {"member": "aniline", "note": "It binds more strongly beyond a barrier to its entry. It's held by a transfer of charge, with no bond, and so this depends on its coverage.", "r²SCAN+rVV10": -1.56, "rev-vdW-DF2": -1.17, "optB88-vdW": -1.43}], "agreement": {"margin": 0.1, "all methods": {"on_each_member's_sign": {"agree": 2, "disagree": 0}, "on_each_pair's_order": {"agree": 1, "disagree": 0}}, "rev-vdW-DF2 against r²SCAN+rVV10": {"on_each_member's_sign": {"agree": 2, "disagree": 0}, "on_each_pair's_order": {"agree": 1, "disagree": 0}, "mean_difference": 0.8, "mean_absolute_difference_as_percent_of_the_mean_size": 29.4, "mean_absolute_difference_in_changes_between_members_as_percent_of_their_mean_size": 35.2}, "optB88-vdW against r²SCAN+rVV10": {"on_each_member's_sign": {"agree": 2, "disagree": 0}, "on_each_pair's_order": {"agree": 1, "disagree": 0}, "mean_difference": 0.63, "mean_absolute_difference_as_percent_of_the_mean_size": 23.1, "mean_absolute_difference_in_changes_between_members_as_percent_of_their_mean_size": 42.9}}}]}